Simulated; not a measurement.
{"series": "Wet etching of SiF₃–OSi(OH)₃ by HF", "what_changes": "the number of explicit waters", "about": "These values are gathered from the members' own records, and the series may have further members that aren't given here. A pair of members is compared in the methods that have both. The methods disagree on it if two put it in opposite orders, each by more than any stated margin, and it's otherwise too close to tell if one is within that margin. Signs are counted likewise. A percentage is null where the mean size is within the margin. Agreement between methods doesn't show that they're right.", "quantities": [{"quantity": "the free-energy barrier at 25 °C, in kJ/mol, as the largest rise from the separate reactants, their complex or an intermediate", "methods_and_checks": ["Each cluster is a free molecule, whose name gives the bond that breaks after a dash, or as atoms 1 and 2 of its SMILES, and one step's rate isn't a film's etch rate. The functionals' values are def2-TZVPD single points by PySCF 2.15.1, in SMD water unless another continuum is named, on B3LYP-D4's structures, which a learned potential proposed, and with B3LYP-D4's vibrations. Any CCSD(T) is Psi4 1.11's DLPNO, with MP2's correction to the basis limit and ωB97M-V's solvation. The separate reactants are the cluster alone, and the etchant with its waters, each at 1 mol/L but for water, which is pure. Every method's barrier is along the path whose top is the lowest found by ωB97M-V, though it may start from a minimum beside that path, and every method's highest free energy is on that same path, which needn't be the lowest by the other methods. These calculations missed their check against measurements. ωB97M-V's barriers are 13 kJ/mol (17%) off on average for molecules in water, and order 49 of 53 clearly different pairs rightly, but its differences are about as far off as the measured ones are large. Against films' etch rates it's 27 kJ/mol (30%) off for Si, Ge and their compounds, and 44 (54%) too low for metals' oxides. It orders only 24 of 35 clear pairs of films rightly, and wrongly makes nitride faster than silica in dilute HF, and Ge slower than Si in H₂O₂."], "members": [{"member": "no further water molecules", "note": "Associative.", "ωB97M-V": 101.8, "PBE0-D3(BJ)": 101.2, "r²SCAN-D4": 91.7, "LC-ωPBE-D3(BJ)": 101.6, "CCSD(T)": 115.2, "ωB97M-V in C-PCM": 105.2}, {"member": "1 further water molecule", "note": "Associative. Its record lists a doubt.", "ωB97M-V": 36.9, "PBE0-D3(BJ)": 40.6, "r²SCAN-D4": 33.8, "LC-ωPBE-D3(BJ)": 43.5, "CCSD(T)": 43.2, "ωB97M-V in C-PCM": 42.4}, {"member": "2 further water molecules", "note": "Associative.", "ωB97M-V": 38.4, "PBE0-D3(BJ)": 46.9, "r²SCAN-D4": 38.1, "LC-ωPBE-D3(BJ)": 43.9, "CCSD(T)": 51.7, "ωB97M-V in C-PCM": 55.9}, {"member": "3 further water molecules", "note": "Associative.", "ωB97M-V": 27.2, "PBE0-D3(BJ)": 35.4, "r²SCAN-D4": 28.3, "LC-ωPBE-D3(BJ)": 31.3, "CCSD(T)": 35.8, "ωB97M-V in C-PCM": 34.0}, {"member": "4 further water molecules", "note": "Associative.", "ωB97M-V": 25.5, "PBE0-D3(BJ)": 29.7, "r²SCAN-D4": 26.1, "LC-ωPBE-D3(BJ)": 28.0, "ωB97M-V in C-PCM": 35.9}, {"member": "6 further water molecules", "note": "Associative.", "ωB97M-V": 25.2, "PBE0-D3(BJ)": 33.1, "r²SCAN-D4": 28.4, "LC-ωPBE-D3(BJ)": 29.7, "ωB97M-V in C-PCM": 36.4}], "agreement": {"margin": 4.0, "all methods": {"on_each_member's_sign": {"agree": 6, "disagree": 0}, "on_each_pair's_order": {"agree": 11, "disagree": 0, "too_close_to_tell": 4}}, "PBE0-D3(BJ) against ωB97M-V": {"on_each_member's_sign": {"agree": 6, "disagree": 0}, "on_each_pair's_order": {"agree": 11, "disagree": 0, "too_close_to_tell": 4}, "mean_difference": 5.32, "mean_absolute_difference_as_percent_of_the_mean_size": 13.0, "mean_absolute_difference_in_changes_between_members_as_percent_of_their_mean_size": 14.5}, "r²SCAN-D4 against ωB97M-V": {"on_each_member's_sign": {"agree": 6, "disagree": 0}, "on_each_pair's_order": {"agree": 11, "disagree": 0, "too_close_to_tell": 4}, "mean_difference": -1.43, "mean_absolute_difference_as_percent_of_the_mean_size": 7.2, "mean_absolute_difference_in_changes_between_members_as_percent_of_their_mean_size": 18.5}, "LC-ωPBE-D3(BJ) against ωB97M-V": {"on_each_member's_sign": {"agree": 6, "disagree": 0}, "on_each_pair's_order": {"agree": 11, "disagree": 0, "too_close_to_tell": 4}, "mean_difference": 3.83, "mean_absolute_difference_as_percent_of_the_mean_size": 9.2, "mean_absolute_difference_in_changes_between_members_as_percent_of_their_mean_size": 10.1}, "ωB97M-V in C-PCM against ωB97M-V": {"on_each_member's_sign": {"agree": 6, "disagree": 0}, "on_each_pair's_order": {"agree": 11, "disagree": 0, "too_close_to_tell": 4}, "mean_difference": 9.13, "mean_absolute_difference_as_percent_of_the_mean_size": 21.5, "mean_absolute_difference_in_changes_between_members_as_percent_of_their_mean_size": 21.1}, "CCSD(T) against ωB97M-V": {"on_each_member's_sign": {"agree": 4, "disagree": 0}, "on_each_pair's_order": {"agree": 5, "disagree": 0, "too_close_to_tell": 1}, "mean_difference": 10.4, "mean_absolute_difference_as_percent_of_the_mean_size": 20.4, "mean_absolute_difference_in_changes_between_members_as_percent_of_their_mean_size": 11.5}}}, {"quantity": "the path's highest free energy above the separate reactants at 25 °C, in kJ/mol", "methods_and_checks": ["Each cluster is a free molecule, whose name gives the bond that breaks after a dash, or as atoms 1 and 2 of its SMILES, and one step's rate isn't a film's etch rate. The functionals' values are def2-TZVPD single points by PySCF 2.15.1, in SMD water unless another continuum is named, on B3LYP-D4's structures, which a learned potential proposed, and with B3LYP-D4's vibrations. Any CCSD(T) is Psi4 1.11's DLPNO, with MP2's correction to the basis limit and ωB97M-V's solvation. The separate reactants are the cluster alone, and the etchant with its waters, each at 1 mol/L but for water, which is pure. Every method's barrier is along the path whose top is the lowest found by ωB97M-V, though it may start from a minimum beside that path, and every method's highest free energy is on that same path, which needn't be the lowest by the other methods. These calculations missed their check against measurements. ωB97M-V's barriers are 13 kJ/mol (17%) off on average for molecules in water, and order 49 of 53 clearly different pairs rightly, but its differences are about as far off as the measured ones are large. Against films' etch rates it's 27 kJ/mol (30%) off for Si, Ge and their compounds, and 44 (54%) too low for metals' oxides. It orders only 24 of 35 clear pairs of films rightly, and wrongly makes nitride faster than silica in dilute HF, and Ge slower than Si in H₂O₂."], "members": [{"member": "no further water molecules", "ωB97M-V": 101.8, "PBE0-D3(BJ)": 101.2, "r²SCAN-D4": 91.7, "LC-ωPBE-D3(BJ)": 101.6, "CCSD(T)": 115.2, "ωB97M-V in C-PCM": 105.2}, {"member": "1 further water molecule", "ωB97M-V": 36.9, "PBE0-D3(BJ)": 40.6, "r²SCAN-D4": 33.8, "LC-ωPBE-D3(BJ)": 43.5, "CCSD(T)": 43.2, "ωB97M-V in C-PCM": 42.4}, {"member": "2 further water molecules", "ωB97M-V": 38.4, "PBE0-D3(BJ)": 46.9, "r²SCAN-D4": 32.7, "LC-ωPBE-D3(BJ)": 43.9, "CCSD(T)": 51.7, "ωB97M-V in C-PCM": 55.9}, {"member": "3 further water molecules", "ωB97M-V": 24.3, "PBE0-D3(BJ)": 28.1, "r²SCAN-D4": 19.2, "LC-ωPBE-D3(BJ)": 27.0, "CCSD(T)": 35.8, "ωB97M-V in C-PCM": 34.0}, {"member": "4 further water molecules", "ωB97M-V": 24.6, "PBE0-D3(BJ)": 23.4, "r²SCAN-D4": 13.4, "LC-ωPBE-D3(BJ)": 27.2, "ωB97M-V in C-PCM": 35.9}, {"member": "6 further water molecules", "ωB97M-V": 23.5, "PBE0-D3(BJ)": 26.2, "r²SCAN-D4": 14.5, "LC-ωPBE-D3(BJ)": 29.7, "ωB97M-V in C-PCM": 36.4}], "agreement": {"margin": 4.0, "all methods": {"on_each_member's_sign": {"agree": 6, "disagree": 0}, "on_each_pair's_order": {"agree": 11, "disagree": 0, "too_close_to_tell": 4}}, "PBE0-D3(BJ) against ωB97M-V": {"on_each_member's_sign": {"agree": 6, "disagree": 0}, "on_each_pair's_order": {"agree": 11, "disagree": 0, "too_close_to_tell": 4}, "mean_difference": 2.82, "mean_absolute_difference_as_percent_of_the_mean_size": 8.2, "mean_absolute_difference_in_changes_between_members_as_percent_of_their_mean_size": 14.1}, "r²SCAN-D4 against ωB97M-V": {"on_each_member's_sign": {"agree": 6, "disagree": 0}, "on_each_pair's_order": {"agree": 11, "disagree": 0, "too_close_to_tell": 4}, "mean_difference": -7.37, "mean_absolute_difference_as_percent_of_the_mean_size": 17.7, "mean_absolute_difference_in_changes_between_members_as_percent_of_their_mean_size": 13.2}, "LC-ωPBE-D3(BJ) against ωB97M-V": {"on_each_member's_sign": {"agree": 6, "disagree": 0}, "on_each_pair's_order": {"agree": 11, "disagree": 0, "too_close_to_tell": 4}, "mean_difference": 3.9, "mean_absolute_difference_as_percent_of_the_mean_size": 9.5, "mean_absolute_difference_in_changes_between_members_as_percent_of_their_mean_size": 10.7}, "ωB97M-V in C-PCM against ωB97M-V": {"on_each_member's_sign": {"agree": 6, "disagree": 0}, "on_each_pair's_order": {"agree": 11, "disagree": 0, "too_close_to_tell": 4}, "mean_difference": 10.0, "mean_absolute_difference_as_percent_of_the_mean_size": 24.2, "mean_absolute_difference_in_changes_between_members_as_percent_of_their_mean_size": 21.1}, "CCSD(T) against ωB97M-V": {"on_each_member's_sign": {"agree": 4, "disagree": 0}, "on_each_pair's_order": {"agree": 5, "disagree": 0, "too_close_to_tell": 1}, "mean_difference": 11.1, "mean_absolute_difference_as_percent_of_the_mean_size": 22.1, "mean_absolute_difference_in_changes_between_members_as_percent_of_their_mean_size": 9.9}}}]}